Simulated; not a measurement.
{"formula": "V7P4", "space_group": "C2/m", "property": "orbital make-up of the electronic states", "method": {"name": "r²SCAN, with Löwdin's projections of the states", "program": "our DFT code", "known_error": "In our tests on 61 crystals, our DFT code and VASP agreed within 0.05 eV on a centre and 1 point on a share nine times in ten, but another choice of orbitals often changes a share by 10 to 60% of itself, and typically moves a centre by 0.1 eV, or by 0.3 for an early metal's d and 0.7 for a metal's p."}, "notes": ["Our DFT code projects the states on free atoms' orbitals, made orthogonal by Löwdin's method, and our own script averages over energy, so counts and shares are approximate.", "A shell's centre is the mean energy of the middle 80% of its filled states, over all its element's atoms, and its marks are the means around their 10% and 90% points. Its count includes its share of the bonds, so a formally empty shell has one too.", "Energies are from the Fermi level, and states are counted down to −17 eV. A shell may have gaps between its marks, so its centre is a mean and needn't be a level. Weight in a distant band can pull a mark far out, and the centre too.", "Densities of states are of both spins, and are converged to about 5%, except beside narrow peaks and in dips. Those at the Fermi level are averaged over about 0.1 eV, so beside a steep edge they take in its tail.", "The rest of the states lies in shells that aren't named, such as most elements' outer s, or in no orbital, as between the atoms. Most metals' empty p shells aren't projected on, so their neighbours' counts and shares take in part of that weight."], "structure": {"cell": {"a": 13.844, "b": 3.238, "c": 12.821, "beta": 104.61}, "sites": [["V", "2a", 0, 0, 0], ["V", "2d", 0, 0.5, 0.5], ["V", "4i", 0.002, 0, 0.6604], ["V", "4i", 0.1777, 0, 0.5419], ["V", "4i", 0.1954, 0, 0.3091], ["V", "4i", 0.2099, 0, 0.7956], ["V", "4i", 0.3373, 0, 0.0297], ["V", "4i", 0.4298, 0, 0.8284], ["P", "4i", 0.0627, 0, 0.8468], ["P", "4i", 0.176, 0, 0.1101], ["P", "4i", 0.3699, 0, 0.3377], ["P", "4i", 0.3721, 0, 0.603]], "relaxed_in": "r²SCAN", "starting_structure": "a guess, made by putting other elements into another crystal's structure, and relaxing or resizing it with learned potentials"}, "values": {"filled_shells": {"V 3d": {"electrons_per_atom": 4.1, "centre_eV": -2.39, "lower_mark_eV": -5.9, "upper_mark_eV": -0.5}, "P 3p": {"electrons_per_atom": 3.7, "centre_eV": -5.09, "lower_mark_eV": -6.9, "upper_mark_eV": -3.1}}, "states_at_the_fermi_level_per_eV_per_atom": 0.72, "mean_states_per_eV_per_atom_in_ranges_from_the_fermi_level": {"−1.5 to 0 eV": 0.58, "−0.3 to 0 eV": 0.6, "0 to 0.3 eV": 0.8, "0 to 1.5 eV": 1.16}, "shares_at_the_fermi_level_percent": {"V 3d": 92, "P 3p": 3, "the rest": 5}, "states_at_the_fermi_level_per_eV_per_atom_of_its_element": {"V 3d": 1.04, "P 3p": 0.067}}, "ground_state": {"method": "r²SCAN", "program": "our DFT code", "energy_above_hull_meV_per_atom": 0, "magnetic_order": "none"}, "notes_on_the_results": {"notes": ["Within 1.5 eV of the Fermi level the density of states, per eV and atom and averaged over about 0.1 eV, is highest (1.80) at the upper end of that range. Within 1.5 eV of the Fermi level it is lowest (0.40) at −0.55 eV."]}, "run_times": {"this_property": ["Our DFT code, r²SCAN single point with density of states (22 atoms, 363 k-points, 2,646-point k-mesh for the density of states): 3.9 min on 16 vCPUs (AMD EPYC)."]}}